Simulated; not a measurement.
{"formula": "Y5Zn2Te2", "space_group": "Cmcm", "property": "magnetic ground state among collinear orders", "method": {"name": "r²SCAN+rVV10", "program": "dft", "known_error": "On metals with no moment on V to Ni or in an f shell in our tests, it told rightly whether a magnet has a net moment or is an antiferromagnet in 4 of 7, gave moments to 7 of 18 that have no magnetic order, and made weak magnets' moments several times too large. Its competing phases and elements may have used any of our builds. Put on one zero, their energies agreed within 0.13 meV per atom in nine of ten, but about one magnetic run in fifty ended in another state."}, "notes": ["The moments are spins alone, and a site's is that within a sphere whose radius is about 0.4 of its atom's shortest bond.", "A label such as Y1 counts that element's sites, in the structure's order.", "The values with spin–orbit coupling rest on a further run, with no atom moved and the spins started along c. All the others leave it out.", "r²SCAN+rVV10 can give a metal moments that are too large, or that the real one lacks, and can choose the wrong order."], "caution": "Some of these results are doubtful; see the notes after them.", "structure": {"cell": {"a": 4.017, "b": 15.425, "c": 15.011}, "sites": [["Y", "4c", 0, 0.1044, 0.25], ["Y", "8f", 0, 0.2475, 0.6171], ["Y", "8f", 0, 0.4614, 0.1125], ["Zn", "4c", 0, 0.3069, 0.25], ["Zn", "4c", 0, 0.9115, 0.25], ["Te", "8f", 0, 0.1133, 0.0396]], "relaxed_in": "r²SCAN+rVV10", "starting_structure": "a guess, made by putting other elements into another crystal's structure, and relaxing or resizing it with learned potentials"}, "values": {"magnetic_order": "ferrimagnetic", "kind_of_order_is_decided_in_this_method": true, "net_moment_μB_per_formula_unit": 0.73, "magnetisation_T": 0.037, "site_moments_μB": {"Y1": 0.07, "Y2": [0.16, -0.03], "Y3": [0.21, -0.13]}, "spin_polarisation_at_fermi_level_percent": -2, "with_spin_orbit": {"sizes_of_spin_moments_μB": {"Y": {"from": 0.02, "to": 0.22}}, "net_spin_moment_μB_per_formula_unit": 0.79}, "without_it_on_the_same_k_points": {"sizes_of_spin_moments_μB": {"Y": {"from": 0.02, "to": 0.22}}, "net_spin_moment_μB_per_formula_unit": 0.79}, "list_of_orders": [{"order": "parallel spins on Y2 and Y3 with the smaller Y3 opposed", "energy_meV_per_magnetic_atom": -6.7}, {"order": "parallel spins on Y3 with the smaller Y3 opposed (0.2 μB on only 1/4 of the Y)", "energy_meV_per_magnetic_atom": -6.1}, {"order": "parallel spins", "energy_meV_per_magnetic_atom": -4.8}]}, "ground_state": {"method": "r²SCAN+rVV10", "program": "dft", "energy_above_hull_meV_per_atom": 0}, "notes_on_the_results": {"notes": ["By their coarse meshes of k-points, the list's energies can be several meV off.", "The polarisation is averaged over about 0.1 eV, and is negative since it favours the minority spin.", "Learned potentials relaxed some other structures of this formula and put them higher, and DFT didn't calculate them, so one may still be lower.", "Spins are parallel out to 4.05 Å, and opposed in all of the Y3–Y3 pairs at 4.13 Å and in none of the Y2–Y3 pairs at 4.49 Å. The pairs that Te bridges at over 140° are Y–Te–Y at 6.24 Å (153°), all parallel.", "This is the lowest state found from 14 collinear starts. The list's distances and energies, per magnetic atom, are from rougher runs with fewer k-points, on the structure relaxed from parallel spins. With the full k-points, and relaxed only where that promised a gain, the best other state whose large spins aren't parallel lies 4.4 meV per magnetic atom higher. The list leaves out further states, from −3.7 up. The atoms that count as magnetic here are 3/5 of the Y.", "In its magnetic order, a distortion shifts atoms by up to 0.01 Å, which is averaged out in the structure that is given."]}}